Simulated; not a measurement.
{"reaction": "TiH2CpCl + SiH4 → TiH3Cp + SiH3Cl", "what": "Exchange of ligands in the gas: Cl on Ti changes places with H on the Si of SiH4.", "abbreviations": {"Cp": "cyclopentadienyl, C5H5"}, "about": "One reaction of two uncharged molecules in the gas. The first is a precursor for atomic layer or chemical vapour deposition, a fragment of one or the product of its earlier exchanges, and the other a co-reactant, etchant, by-product or radical that it may meet. Such reactions run where doses overlap, and are only analogues of those on a surface. The reaction was listed by rule, so the same pair may react faster in another way, and its molecules may never have been made. Each is taken as a monomer, though some, such as BH3 and many of Al's, dimerise. Formulas show which atoms are joined, and no multiple bonds.", "method": {"program": "PySCF 2.15.1, in Gaussian basis sets with density fitting. Elements beyond Kr have scalar-relativistic core potentials, and lighter ones no relativity.", "search": "The learned potential OrbMol-v2 searched each molecule's shapes, conformers and spins. It sought the path from random guesses with the bonds half made, and by drawing the free molecules together, and followed each saddle down on both sides. Isomers of one complex are taken to interconvert freely.", "structures": "The lowest few forms of each molecule and the lowest path's saddles were relaxed in ωB97X-D3(BJ), in def2-TZVP with def2-SVP on C and H. So were that path's intermediates, and the reactants' complex and the deepest one where the potential binds them by over 34 kJ/mol, in one whole spin. That functional also gave the harmonic vibrations (by finite differences), the dipoles, the Mayer bond orders and the Hirshfeld charges, whose free atoms are spherical, spin-restricted Hartree–Fock ones.", "energies": "Single points on those structures in def2-TZVPD, with no counterpoise correction. ωB97M-V is the main method, and each molecule has the spin that is lowest in it. Open shells are unrestricted, and so is a singlet saddle, pair's complex or molecule with a partly filled d shell, where ωB97X-D3(BJ) finds that lower. Those states were tested for stability only in that functional, from which the others start. The d⁰ molecules of Cr, Ru and Os were tested too, unless a doubt says otherwise, but are taken as open shells only where all four functionals prefer that by 8 kJ/mol or more, since exact exchange favours it. Other singlet molecules are restricted and untested. r²SCAN has no exact exchange, and usually puts barriers too low. Spin–orbit coupling is left out, but for the levels of free O, OH and halogen atoms, which are from separate first-order PBE0 runs in our DFT code.", "CCSD(T)": "On restricted Hartree–Fock orbitals with a frozen core, in def2-TZVPP, plus MP2's change on going to def2-QZVPP. It isn't extrapolated to a complete basis. Transition metals' outer s and p shells, and the d shells of Ga to Br and In to I, are correlated in these valence bases with no counterpoise correction, which overbinds their saddles and complexes (by up to 26 kJ/mol, or 39%, in a few tests in MP2).", "thermal_terms": "Ideal gases at 1 bar, of rigid rotors with unscaled harmonic vibrations, each in one conformer. The entropy of modes under about 100 cm⁻¹ is damped by Grimme's formula. All the methods share these terms.", "rates": "Transition-state theory from the free reactants over each saddle, with Eckart's tunnelling. That is in series with their meeting, as hard spheres 5 Å across, and with the products' parting, by detailed balance with such a meeting (or for a single product, with its falling apart at kT/h). They're forward rates, in the limit of high pressure, with any complex in a steady state. An error of 10 kJ/mol changes one eightfold at 300 °C. The shared entropies' error can be tenfold too, and isn't in the spread."}, "known_errors": ["Against measurements on small molecules, ωB97M-V missed three of our five marks. Its reaction enthalpies are off by 7 kJ/mol on average (8%) in 27 cases with no transition metal, which passed, and by 20 (24%) in 14 with one, which missed. Its 16 rates of abstraction are off threefold on average, which passed. Its 12 other rates are off twentyfold, and their changes between like cases by 106%, which missed. The worst are its only two of transition metals: Ti(NMe2)4 with NH3 is ten million times too slow, for no known reason, and Fe(CO)4 with H2, which changes spin, 20,000 times too fast. Its 20 activation energies are off by 7 kJ/mol (42%), which missed. In that order CCSD(T), which lacks that Ti case, is off by 6%, 16%, elevenfold, eightfold and 21%. Four more cases have no calculated rate. Nearly all the rates are of silanes and germanes, and none is of Mo, W, Ru, Rh or Ir, nor of an exchange between centres, a silylation, an addition to an oxo or a transfer of O.", "In 47 random cases with a rate, most of them small, a separate search from other random starts gave one over ten times higher in 1 (2%), by 300,000 times, and over ten times lower in 2.", "DFT refines only the potential's lowest saddle for a stage, unless that fails. "], "molecules": {"TiH2CpCl": {"spin": "singlet", "reacting_bonds": ["Ti–Cl 2.20 Å, order 1.08"], "dipole_D": 3.48, "symmetry_number": 1}, "SiH4": {"spin": "singlet", "reacting_bonds": ["Si–H 1.48 Å, order 0.96"], "charges_e": ["Si +0.29"], "dipole_D": 0.0, "symmetry_number": 12}, "TiH3Cp": {"spin": "singlet", "reacting_bonds": ["Ti–H 1.71 Å, order 0.95"], "dipole_D": 2.2, "symmetry_number": 1}, "SiH3Cl": {"spin": "singlet", "reacting_bonds": ["Si–Cl 2.05 Å, order 1.13"], "charges_e": ["Si +0.34"], "dipole_D": 1.34, "symmetry_number": 3}}, "reaction_enthalpy_at_298_K_kJ_mol": {"ωB97M-V": 125.4, "PW6B95-D3(BJ)": 132.6, "PBE0-D3(BJ)": 132.6, "r²SCAN-D4": 139.0, "CCSD(T)": 139.1, "range": "13.7 kJ/mol, 10% of their mean size", "signs": "agree"}, "of_which_zero_point_kJ_mol": -3.5, "reaction_entropy_at_298_K_J_mol_K": 23.1, "ωB97M-V_reaction_free_energy_at_1_bar_kJ_mol": {"100 °C": 116.6, "200 °C": 114.1, "300 °C": 111.4, "400 °C": 108.7}, "paths": [{"whole_spin": "singlet", "tries": 72, "path": "The lowest found. A lower one may exist.", "stages": [{"no_saddle_in_DFT": "On the potential the free products can fall together into the reactants' complex with no barrier. ωB97X-D3(BJ) single points at 22 places on that approach, from +3 to -184 kJ/mol over those molecules in their lowest spins, rise by 5 kJ/mol, so there may be a barrier of up to about that, but a search from their top found no saddle of this reaction."}], "lowest_complexes_found": [{"what": "the products' complex", "enthalpy_over_the_free_reactants_at_298_K_kJ_mol": {"ωB97M-V": 63.1, "PW6B95-D3(BJ)": 51.3, "PBE0-D3(BJ)": 46.8, "r²SCAN-D4": 56.9, "range": "16.3 kJ/mol, 30% of their mean size", "signs": "agree"}, "entropy_at_298_K_J_mol_K": -152.9, "parting": ["Ti–Cl 4.10 Å, order 0.04", "Si–H 1.77 Å, order 0.44"], "forming": ["Ti–H 1.77 Å, order 0.48", "Si–Cl 2.09 Å, order 1.10"], "other_bonds_between_the_two": ["Ti–Si 2.45 Å, order 0.56", "Ti–H 1.96 Å, order 0.24", "Ti–H 1.99 Å, order 0.24"], "charge_on_the_first_reactants_atoms_e": -0.11}]}], "rates": {"no_saddle": "The methods enter only by the reaction's free energy, so their agreement says nothing of the rate's error.", "°C": [100, 200, 300, 400], "log10_rate_constant_cm3_per_molecule_and_s": {"ωB97M-V": [-25.8, -22.0, -19.5, -17.8], "PW6B95-D3(BJ)": [-26.8, -22.8, -20.2, -18.3], "PBE0-D3(BJ)": [-26.8, -22.8, -20.2, -18.3], "r²SCAN-D4": [-27.7, -23.5, -20.8, -18.8], "CCSD(T)": [-27.7, -23.5, -20.8, -18.8], "range": [1.9, 1.5, 1.3, 1.0]}, "ωB97M-V_log10_chance_per_collision": [-16.4, -12.7, -10.3, -8.5], "ωB97M-V_limited_at_300_°C_by": "the products' parting, so this is only a ceiling, and the need to line up can make the real rate far lower"}, "doubts": ["Some of these results are doubtful; see the notes after them."], "notes_on_the_results": {"doubts": ["A stage of the singlet path has no saddle in DFT, and its rate takes that stage to be no bottleneck."]}, "run_times": ["search over shapes, conformers and spins, with the learned potential OrbMol-v2, 4 runs (5 to 14 atoms): 12 to 51 s each on 4 vCPUs (AMD EPYC, Intel Xeon).", "ωB97X-D3(BJ) relaxations and vibrations, and single points in four functionals, in PySCF, 2 runs (14 atoms): 655 to 745 s each on 8 vCPUs (AMD EPYC).", "ωB97X-D3(BJ) relaxations and vibrations, and single points in four functionals, in PySCF, 2 runs (5 atoms): 24 to 37 s each on 4 vCPUs (AMD EPYC).", "search for a reaction's path, with the learned potential OrbMol-v2 (19 atoms): 332 s on 16 vCPUs (Intel Xeon).", "ωB97X-D3(BJ) single points along a path, and a saddle search from its top, in PySCF (19 atoms): 2,191 s on 8 vCPUs (Intel Xeon).", "ωB97X-D3(BJ) relaxation of a complex, its vibrations, and single points in four functionals, in PySCF (19 atoms): 1,297 s on 8 vCPUs (AMD EPYC).", "CCSD(T) in a triple-zeta basis, and MP2 in that and a quadruple-zeta one, in PySCF, 2 runs (14 atoms): 1,040 to 2,953 s each on 16 vCPUs (AMD EPYC, Intel Xeon).", "CCSD(T) in a triple-zeta basis, and MP2 in that and a quadruple-zeta one, in PySCF, 2 runs (5 atoms): 24 to 38 s each on 4 vCPUs (AMD EPYC)."]}